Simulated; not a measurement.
{"subject": "Segregation of Rh to the Σ5 (310)[001] symmetric tilt boundary of Mo (bcc)", "series": ["Guests at the Σ5 (310)[001] symmetric tilt boundary of Mo (bcc), in which the guest changes", "Rh at the grain boundaries of Mo (bcc), in which the boundary changes", "Rh at the Σ5 (310)[001] symmetric tilt boundary of bcc metals, in which the host changes"], "method": "Plane-wave PAW r²SCAN, at a cutoff of 450 eV, with no spin–orbit coupling, zero-point energy or entropy. The periodic cell has 130 sites and one guest for every 0.78 nm² of the boundary, 9.3 Å from its images. Its size is fixed, and its second boundary, whose atoms are held, is 13.2 Å away. The learned potential PET-MAD proposed forms at the boundary from 19 starts. r²SCAN relaxed 6 of those forms, mostly the likeliest to be lowest. The perfect crystal, in a cell of 128 sites, was searched likewise. The starts had the guest both on sites and in holes, and an atom that it replaces goes to the perfect crystal. A guest beside a vacancy wasn't tried, and a large one may lie lower there. Relaxations ran to 0.015 eV/Å, looser than the program's default, on 5 k-points with a Gaussian smearing of 0.25 eV. Each energy is a single point on 26 k-points, at a smearing of 0.15 eV, with a search for lower electronic states, extrapolated to no smearing. In those the program solves a few k-points and interpolates to the rest, which isn't its default, and the search's trials take a coarser mesh. The other cells' meshes are about as dense. The other methods are such single points on r²SCAN's lowest structures, scaled to their own volume of Mo: PBEsol (360 eV, lengths × 0.9932) and RPBE (360 eV, lengths × 1.008). Neighbours are an element's atoms up to 1.25 times as far as its nearest. A segregation energy is a form's energy less that of the guest's lowest form in the perfect crystal, so a negative one means that the boundary binds it. Whether the guest would dissolve or precipitate isn't tested.", "known_errors": "In our tests on 14 cases in metals, twice the area moved the lowest segregation energy by 0.04 eV on average (6% of the mean size, and at most 0.20 eV), and the change in the work of separation by 0.05 eV on average (5% of the mean size, and at most 0.39 eV). Harder searches on other potentials found a form over 0.05 eV lower, in the bulk or at the boundary, in none of 40 random cases, and on the faces in 1 of 40.", "lab_check": "This sort missed its lab check, of segregation energies in metals. Differences between guests' enthalpies in one metal were off by 0.43 eV, or 139% of their measured size. The median of three of our higher-energy boundaries stood for a polycrystal. Ours is the lowest site's energy at 0 K, while a measurement is made hot, and averages over many sites.", "clean_boundary": {"method": "r²SCAN", "crystal": "bcc", "sigma": 5, "disorientation_deg": 36.87, "energy_J_m2": 1.835, "excess_volume_A": 0.24, "work_of_separation_J_m2": 4.91, "roomiest_hole_radius_A": 2.19, "roomiest_hole_radius_in_the_bulk_A": 1.76, "repeat_in_coincidence_cells": 1, "found_by": "A search of 1,734 trials on interatomic potentials, ranked by the learned PET-MAD, varied the grains' slide, the boundary's number of atoms and its repeat, at the crystal's composition. r²SCAN relaxed the lowest candidates, and this is the lowest of those that ended soundly, or the simplest that ties with it."}, "in_the_perfect_crystal": [{"form": "in place of Mo", "r²SCAN": {"site_without_the_guest": {"neighbours": "14 Mo at a mean 2.91 Å", "Voronoi_volume_A3": 15.6}, "guest_to_neighbours_A": {"Mo": [2.76, 2.76, 2.76, 2.76, 2.76, 2.76, 2.76, 2.77, 3.1, 3.1, 3.1, 3.1, 3.11, 3.11]}, "guest_Voronoi_volume_A3": 15.9, "largest_move_of_the_host_A": 0.05, "guest_Bader_charge_e": -0.96}}], "at_the_boundary": [{"form": "in place of Mo, 1.2 Å from the plane", "such_places_per_nm2": 12.74, "r²SCAN": {"site_without_the_guest": {"neighbours": "11 Mo at a mean 2.87 Å", "Voronoi_volume_A3": 16.4}, "guest_to_neighbours_A": {"Mo": [2.51, 2.64, 2.66, 2.67, 2.76, 2.77, 3.02, 3.02, 3.06, 3.09]}, "guest_Voronoi_volume_A3": 16.4, "largest_move_of_the_host_A": 0.08, "guest_Bader_charge_e": -0.94, "segregation_energy_eV": -0.86}}, {"form": "in place of Mo, on the plane (the roomiest site)", "such_places_per_nm2": 6.37, "r²SCAN": {"site_without_the_guest": {"neighbours": "12 Mo at a mean 2.95 Å", "Voronoi_volume_A3": 17.3}, "guest_to_neighbours_A": {"Mo": [2.59, 2.59, 2.76, 2.77, 2.93, 2.93, 2.97, 2.97, 3.12, 3.12]}, "guest_Voronoi_volume_A3": 17.4, "largest_move_of_the_host_A": 0.06, "guest_Bader_charge_e": -0.85, "segregation_energy_eV": -0.78}}, {"form": "in place of Mo, 2.1 Å from the plane", "such_places_per_nm2": 12.74, "r²SCAN": {"site_without_the_guest": {"neighbours": "13 Mo at a mean 2.90 Å", "Voronoi_volume_A3": 16.0}, "guest_to_neighbours_A": {"Mo": [2.64, 2.68, 2.7, 2.72, 2.74, 2.74, 2.91, 2.98, 3.02, 3.04, 3.08, 3.13, 3.19]}, "guest_Voronoi_volume_A3": 16.0, "largest_move_of_the_host_A": 0.13, "guest_Bader_charge_e": -0.99, "segregation_energy_eV": -0.62}}, {"form": "in place of Mo, 3.1 Å from the plane (the tightest site)", "such_places_per_nm2": 12.74, "r²SCAN": {"site_without_the_guest": {"neighbours": "13 Mo at a mean 2.88 Å", "Voronoi_volume_A3": 15.6}, "guest_to_neighbours_A": {"Mo": [2.71, 2.72, 2.72, 2.74, 2.74, 2.76, 2.77, 2.82, 3.04, 3.06, 3.09, 3.13, 3.15, 3.37]}, "guest_Voronoi_volume_A3": 15.8, "largest_move_of_the_host_A": 0.06, "guest_Bader_charge_e": -0.95, "segregation_energy_eV": -0.04}}, {"form": "interstitial, on the plane", "such_places_per_nm2": 6.37, "r²SCAN": {"nearest_site_of_the_clean_cell_A": 1.92, "guest_to_neighbours_A": {"Mo": [2.39, 2.4, 2.53, 2.53, 2.59, 2.59, 2.62, 2.62, 2.92]}, "guest_Voronoi_volume_A3": 13.3, "largest_move_of_the_host_A": 0.49, "guest_Bader_charge_e": -1.18, "segregation_energy_eV": 0.56}}, {"form": "interstitial, 0.6 Å from the plane", "such_places_per_nm2": 12.74, "r²SCAN": {"nearest_site_of_the_clean_cell_A": 1.21, "guest_to_neighbours_A": {"Mo": [2.4, 2.41, 2.52, 2.62, 2.65, 2.76, 2.76, 2.82, 2.95]}, "guest_Voronoi_volume_A3": 14.6, "largest_move_of_the_host_A": 1.23, "guest_Bader_charge_e": -1.04, "segregation_energy_eV": 0.68}}], "lowest_form": {"segregation_energy_eV": {"r²SCAN": -0.86, "PBEsol": -0.83, "RPBE": -0.81}, "agreement": "The methods agree on the sign. In r²SCAN, PBEsol and RPBE the boundary binds the guest. They span 0.05 eV, or 6% of the largest."}, "cohesion": {"method": "The cell is parted at the weakest cut that was found for the clean boundary (others may be as weak) by 13 Å of vacuum, with a dipole correction, and relaxed. The change in the work of separation is the guest's energy on the faces less that in its lowest form at the boundary (Rice and Wang's measure), so a positive one strengthens it and a negative one embrittles it. This is ideal brittle parting, with no plasticity, and it matters only as far as the guest gathers there. r²SCAN relaxed 3 of the potential's forms on the faces.", "lab_check": "This sort passed its lab check, of the sign of a guest's effect on cohesion in metals. Most of those measurements are loose, and the size of the change is unchecked.", "with_the_guest_in_its_lowest_form_on_or_just_under_either_face": {"form": "added, 0.8 Å beyond the outermost plane of a face", "r²SCAN": {"guest_to_neighbours_A": {"Mo": [2.54, 2.54, 2.66, 2.66, 2.78, 3.13]}, "largest_move_of_the_host_A": 0.09, "guest_Bader_charge_e": -0.89, "change_in_work_function_eV": 0.13, "segregation_energy_eV": -1.52}, "change_in_work_of_separation_eV_per_guest": {"r²SCAN": -0.66, "PBEsol": -0.52, "RPBE": -0.68}, "at_this_coverage": {"r²SCAN": {"J_m2": -0.13, "percent_of_the_clean_work": -2.7}}, "agreement": "The methods agree on the sign. In r²SCAN, PBEsol and RPBE it lowers the work of separation of the boundary. They span 0.16 eV, or 24% of the largest."}, "with_the_guest_left_where_that_cut_finds_it": {"form": "in place of Mo, in the outermost plane of a face", "r²SCAN": {"site_without_the_guest": {"neighbours": "7 Mo at a mean 2.79 Å"}, "guest_to_neighbours_A": {"Mo": [2.61, 2.61, 2.63, 2.63, 2.81, 3.08, 3.08, 3.15]}, "largest_move_of_the_host_A": 0.12, "guest_Bader_charge_e": -0.86, "change_in_work_function_eV": 0.07, "segregation_energy_eV": -1.47}, "change_in_work_of_separation_eV_per_guest": {"r²SCAN": -0.61, "PBEsol": -0.55, "RPBE": -0.62}, "at_this_coverage": {"r²SCAN": {"J_m2": -0.12, "percent_of_the_clean_work": -2.5}}, "agreement": "The methods agree on the sign. In r²SCAN, PBEsol and RPBE it lowers the work of this parting, which isn't the easiest. They span 0.07 eV, or 11% of the largest."}}, "structure": {"about": "The lowest form at the boundary, relaxed in r²SCAN, in Å, from the guest outwards. The boundary is normal to z.", "cell": [[7.877, 4.982, 0.0], [-7.877, 4.982, 0.0], [0.0, 0.0, 26.391]], "atoms": "Rh 0.00 0.00 0.00; Mo 0.68 0.01 2.42; Mo -1.52 -1.99 -0.84; Mo 1.59 1.01 -1.88; Mo -1.59 1.02 -1.88; Mo 1.63 -2.04 -0.90; Mo -1.26 2.11 1.29; Mo 3.02 -0.01 0.06; Mo 0.01 -1.00 -2.85; Mo 0.02 2.94 -0.85; Mo 1.90 2.08 1.27; Mo 0.32 -2.89 1.21; Mo -3.18 0.00 0.04; Mo -2.44 0.01 2.44; Mo -0.95 -1.98 3.36; Mo -2.83 -2.94 1.23; Mo 0.01 1.99 -3.85; Mo -3.13 -1.00 -2.87; Mo 3.16 -1.00 -2.87; Mo -0.01 -3.99 -1.86; Mo -3.13 2.97 -0.88; Mo 2.19 -1.96 3.33; Mo 0.62 3.01 3.35; Mo -0.92 1.02 4.35; Mo 3.88 0.01 2.43; Mo 2.21 1.02 4.34; Mo -4.40 2.05 1.23; Mo -1.57 0.01 -4.85; Mo 1.58 0.00 -4.85; Mo -1.57 -2.98 -3.84; Mo 1.58 -2.99 -3.86; Mo 1.58 3.97 -2.86; Mo -1.57 3.98 -2.87; Mo -2.53 3.00 3.35; Mo 4.71 0.99 -1.86; Mo -4.71 0.99 -1.87; Mo -4.69 -2.00 -0.86; Mo -3.15 2.00 -3.86; Mo 3.17 2.00 -3.86; Mo 0.64 -0.98 5.36; Mo -4.10 -1.98 3.35; Mo 0.65 -3.95 4.35; Mo -2.51 -0.98 5.36; Mo -4.08 1.03 4.35; Mo -5.58 0.03 2.43; Mo 0.00 -1.99 -5.84; Mo 6.21 -0.02 0.05; Mo -6.38 0.00 0.05; Mo 3.78 -0.98 5.36; Mo 0.64 2.02 6.34; Mo -0.94 4.00 5.36; Mo 1.58 2.99 -5.85; Mo -1.57 2.99 -5.86; Mo -4.72 0.00 -4.85; Mo 4.73 0.01 -4.85; Mo 0.00 1.00 -6.85; Mo -3.15 -1.99 -5.85; Mo 3.15 -1.99 -5.86; Mo 0.00 -4.98 -4.85; Mo 5.37 1.03 4.35; Mo -0.93 -2.97 6.35; Mo -2.51 2.01 6.34; Mo 2.22 -2.96 6.34; Mo -0.93 0.02 7.34; Mo 7.03 0.03 2.44; Mo -3.15 1.00 -6.85; Mo 3.15 1.00 -6.85; Mo 2.22 0.02 7.33; Mo 3.79 2.02 6.34; Mo -5.66 -0.98 5.36; Mo -1.58 -0.98 -7.83; Mo 1.58 -0.98 -7.83; Mo -1.57 -3.98 -6.85; Mo 1.58 -3.98 -6.85; Mo -4.09 0.02 7.34; Mo 0.64 -1.98 8.34; Mo 0.00 4.00 -7.83; Mo -0.93 3.01 8.34; Mo -2.51 -1.98 8.34; Mo 5.37 0.02 7.33; Mo 2.22 3.01 8.34; Mo 1.56 1.99 -8.84; Mo -1.59 1.99 -8.84; Mo -4.73 -0.98 -7.83; Mo 4.73 -0.98 -7.83; Mo -0.01 -2.99 -8.84; Mo 3.79 -1.98 8.34; Mo 0.65 1.01 9.34; Mo -2.50 1.01 9.34; Mo 0.01 0.02 -9.84; Mo 3.14 -2.99 -8.84; Mo 3.80 1.01 9.34; Mo -0.93 -3.97 9.34; Mo 4.72 1.99 -8.84; Mo -7.24 0.02 7.34; Mo -3.14 0.02 -9.84; Mo 3.16 0.02 -9.84; Mo -0.93 -0.97 10.32; Mo 2.22 -0.97 10.32; Mo -5.66 1.01 9.34; Mo 1.48 -1.97 -10.76; Mo -1.67 -1.97 -10.76; Mo 0.65 4.01 10.32; Mo -4.08 -0.97 10.32; Mo -0.10 3.01 -10.76; Mo -0.92 2.00 11.33; Mo 3.05 3.01 -10.76; Mo 5.37 -0.97 10.32; Mo -6.30 0.02 -9.84; Mo 6.31 0.02 -9.84; Mo 2.23 2.00 11.33; Mo 0.66 -2.98 11.33; Mo 4.63 -1.97 -10.76; Mo -2.50 -2.98 11.33; Mo -1.25 0.97 -11.95; Mo 1.90 0.97 -11.95; Mo -4.07 2.00 11.33; Mo 0.64 0.03 12.33; Mo -2.51 0.03 12.33; Mo 0.32 -4.01 -11.95; Mo -4.40 0.97 -11.95; Mo 3.79 0.03 12.33; Mo 5.05 0.97 -11.95; Mo -0.83 -1.97 -13.15; Mo 2.32 -1.97 -13.15; Mo 0.75 3.01 -13.15; Mo -5.66 0.03 12.33; Mo -2.41 3.01 -13.15; Mo -3.98 -1.97 -13.15; Mo 6.94 0.03 12.33"}, "run_times": ["relaxations with the learned potential PET-MAD, which propose the guest's sites, 3 runs (128 to 130 atoms): 77 to 176 s each on 16 vCPUs (AMD EPYC, Intel Xeon).", "r²SCAN relaxation, 15 runs (128 to 131 atoms): 177 to 1,558 s each on 8 vCPUs (AMD EPYC, AMD EPYC 9755, Intel Xeon).", "r²SCAN single point, with a search for lower electronic states, in the DFT code, 3 runs (128 to 130 atoms): 340 to 596 s each on 16 vCPUs (AMD EPYC).", "PBEsol stresses of the perfect crystal, for its lattice, in the DFT code (1 atoms): 5 s on 16 vCPUs (AMD EPYC).", "PBEsol single point, with a search for lower electronic states, in the DFT code (128 atoms): 243 s on 16 vCPUs (AMD EPYC).", "PBEsol single point, with a search for lower electronic states, in the DFT code, 3 runs (128 to 130 atoms): 20 to 29 s each on one H200.", "RPBE stresses of the perfect crystal, for its lattice, in the DFT code (1 atoms): 4 s on 16 vCPUs (AMD EPYC).", "RPBE single point, with a search for lower electronic states, in the DFT code (128 atoms): 309 s on 16 vCPUs (Intel Xeon).", "RPBE single point, with a search for lower electronic states, in the DFT code, 3 runs (128 to 130 atoms): 15 to 31 s each on one H200.", "r²SCAN single point, with a search for lower electronic states, in the DFT code, 8 runs (130 to 131 atoms): 42 to 77 s each on one H100.", "PBEsol single point, with a search for lower electronic states, in the DFT code, 3 runs (130 to 131 atoms): 25 to 30 s each on one H100.", "RPBE single point, with a search for lower electronic states, in the DFT code, 3 runs (130 to 131 atoms): 22 to 33 s each on one H100.", "r²SCAN relaxation, 6 runs (130 to 131 atoms): 17 to 23 s each on one H100.", "r²SCAN single point, with a search for lower electronic states, in the DFT code (130 atoms): 69 s on one H200."]}